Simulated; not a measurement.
{"series": "Ordered monolayers: R–PO(OH)₂ → RPO₃H* + ½ H₂; bare Cu(111); 4.55 molecules per nm²", "what_changes": "the tail", "about": "These values are gathered from the members' own records, and the series may have further members that aren't given here. A pair of members is compared in the methods that have both. The methods disagree on it if two put it in opposite orders, each by more than any stated margin, and it's otherwise too close to tell if one is within that margin. Signs are counted likewise. A percentage is null where the mean size is within the margin. Agreement between methods doesn't show that they're right.", "quantities": [{"quantity": "the energy of the equation, per molecule, in eV", "methods_and_checks": ["Plane-wave PAW DFT in VASP 6.6.1, at 0 K with no vibrations. rev-vdW-DF2 relaxed the structures, and r²SCAN+rVV10, optB88-vdW and BEEF-vdW are single points on those. These calculations missed our marks against measured monolayers, as their changes of work function are off by 69 to 87%, mostly too negative, and their energies are unchecked. A second, harder search of 55 random layers found a packing over 0.1 eV lower for 3 of them, by up to 0.3 eV (16%). It moved their changes of work function, which depend strongly on the packing, by about 0.14 eV (12%) on average, and by up to 1.6 eV."], "members": [{"member": "R = ethyl", "rev-vdW-DF2": -1.46, "r²SCAN+rVV10": -1.74, "optB88-vdW": -1.66, "BEEF-vdW": -1.0}, {"member": "R = butyl", "rev-vdW-DF2": -1.63, "r²SCAN+rVV10": -1.9, "optB88-vdW": -1.88, "BEEF-vdW": -1.16}, {"member": "R = phenyl", "rev-vdW-DF2": -1.65, "r²SCAN+rVV10": -1.99, "optB88-vdW": -1.92, "BEEF-vdW": -1.01}, {"member": "R = octyl", "rev-vdW-DF2": -1.93, "r²SCAN+rVV10": -2.19, "optB88-vdW": -2.31, "BEEF-vdW": -1.47}, {"member": "R = 11-aminoundecyl", "rev-vdW-DF2": -2.25, "r²SCAN+rVV10": -2.56, "optB88-vdW": -2.8, "BEEF-vdW": -1.45}, {"member": "R = undec-10-enyl", "rev-vdW-DF2": -2.12, "r²SCAN+rVV10": -2.43, "optB88-vdW": -2.63, "BEEF-vdW": -1.42}, {"member": "R = undecyl", "rev-vdW-DF2": -2.15, "r²SCAN+rVV10": -2.45, "optB88-vdW": -2.67, "BEEF-vdW": -1.42}, {"member": "R = 12,12,12-trifluorododecyl", "rev-vdW-DF2": -2.27, "r²SCAN+rVV10": -2.62, "optB88-vdW": -2.87, "BEEF-vdW": -1.62}, {"member": "R = biphenyl-4-yl", "rev-vdW-DF2": -1.86, "r²SCAN+rVV10": -2.21, "optB88-vdW": -2.26, "BEEF-vdW": -1.25}, {"member": "R = dodecyl", "rev-vdW-DF2": -2.24, "r²SCAN+rVV10": -2.55, "optB88-vdW": -2.8, "BEEF-vdW": -1.45}, {"member": "R = octadecyl", "rev-vdW-DF2": -2.73, "r²SCAN+rVV10": -3.03, "optB88-vdW": -3.5, "BEEF-vdW": -1.8}], "agreement": {"margin": 0.1, "all methods": {"on_each_member's_sign": {"agree": 11, "disagree": 0}, "on_each_pair's_order": {"agree": 39, "disagree": 0, "too_close_to_tell": 16}}, "r²SCAN+rVV10 against rev-vdW-DF2": {"on_each_member's_sign": {"agree": 11, "disagree": 0}, "on_each_pair's_order": {"agree": 47, "disagree": 0, "too_close_to_tell": 8}, "mean_difference": -0.307, "mean_absolute_difference_as_percent_of_the_mean_size": 15.2, "mean_absolute_difference_in_changes_between_members_as_percent_of_their_mean_size": 8.4}, "optB88-vdW against rev-vdW-DF2": {"on_each_member's_sign": {"agree": 11, "disagree": 0}, "on_each_pair's_order": {"agree": 47, "disagree": 0, "too_close_to_tell": 8}, "mean_difference": -0.455, "mean_absolute_difference_as_percent_of_the_mean_size": 22.5, "mean_absolute_difference_in_changes_between_members_as_percent_of_their_mean_size": 47.7}, "BEEF-vdW against rev-vdW-DF2": {"on_each_member's_sign": {"agree": 11, "disagree": 0}, "on_each_pair's_order": {"agree": 39, "disagree": 0, "too_close_to_tell": 16}, "mean_difference": 0.658, "mean_absolute_difference_as_percent_of_the_mean_size": 32.5, "mean_absolute_difference_in_changes_between_members_as_percent_of_their_mean_size": 42.5}}}, {"quantity": "the change of work function, in eV", "methods_and_checks": ["Plane-wave PAW DFT in VASP 6.6.1, at 0 K with no vibrations. rev-vdW-DF2 relaxed the structures, and r²SCAN+rVV10, optB88-vdW and BEEF-vdW are single points on those. These calculations missed our marks against measured monolayers, as their changes of work function are off by 69 to 87%, mostly too negative, and their energies are unchecked. A second, harder search of 55 random layers found a packing over 0.1 eV lower for 3 of them, by up to 0.3 eV (16%). It moved their changes of work function, which depend strongly on the packing, by about 0.14 eV (12%) on average, and by up to 1.6 eV."], "members": [{"member": "R = ethyl", "rev-vdW-DF2": -1.13, "r²SCAN+rVV10": -1.19, "optB88-vdW": -1.07, "BEEF-vdW": -0.97}, {"member": "R = butyl", "rev-vdW-DF2": -1.16, "r²SCAN+rVV10": -1.21, "optB88-vdW": -1.12, "BEEF-vdW": -0.99}, {"member": "R = phenyl", "rev-vdW-DF2": -1.2, "r²SCAN+rVV10": -1.25, "optB88-vdW": -1.14, "BEEF-vdW": -1.02}, {"member": "R = octyl", "rev-vdW-DF2": -1.15, "r²SCAN+rVV10": -1.2, "optB88-vdW": -1.08, "BEEF-vdW": -0.98}, {"member": "R = 11-aminoundecyl", "rev-vdW-DF2": -0.49, "r²SCAN+rVV10": -0.54, "optB88-vdW": -0.41, "BEEF-vdW": -0.32}, {"member": "R = undec-10-enyl", "rev-vdW-DF2": -0.68, "r²SCAN+rVV10": -0.72, "optB88-vdW": -0.62, "BEEF-vdW": -0.51}, {"member": "R = undecyl", "rev-vdW-DF2": -1.04, "r²SCAN+rVV10": -1.09, "optB88-vdW": -0.98, "BEEF-vdW": -0.88}, {"member": "R = 12,12,12-trifluorododecyl", "rev-vdW-DF2": -0.11, "r²SCAN+rVV10": -0.14, "optB88-vdW": -0.07, "BEEF-vdW": 0.08}, {"member": "R = biphenyl-4-yl", "rev-vdW-DF2": -2.06, "r²SCAN+rVV10": -2.13, "optB88-vdW": -2.05, "BEEF-vdW": -1.9}, {"member": "R = dodecyl", "rev-vdW-DF2": -1.04, "r²SCAN+rVV10": -1.09, "optB88-vdW": -0.96, "BEEF-vdW": -0.87}, {"member": "R = octadecyl", "rev-vdW-DF2": -1.01, "r²SCAN+rVV10": -1.05, "optB88-vdW": -0.96, "BEEF-vdW": -0.84}], "agreement": {"margin": 0.3, "all methods": {"on_each_member's_sign": {"agree": 10, "disagree": 0, "too_close_to_tell": 1}, "on_each_pair's_order": {"agree": 33, "disagree": 0, "too_close_to_tell": 22}}, "r²SCAN+rVV10 against rev-vdW-DF2": {"on_each_member's_sign": {"agree": 10, "disagree": 0, "too_close_to_tell": 1}, "on_each_pair's_order": {"agree": 33, "disagree": 0, "too_close_to_tell": 22}, "mean_difference": -0.0491, "mean_absolute_difference_as_percent_of_the_mean_size": 4.9, "mean_absolute_difference_in_changes_between_members_as_percent_of_their_mean_size": 2.2}, "optB88-vdW against rev-vdW-DF2": {"on_each_member's_sign": {"agree": 10, "disagree": 0, "too_close_to_tell": 1}, "on_each_pair's_order": {"agree": 33, "disagree": 0, "too_close_to_tell": 22}, "mean_difference": 0.0555, "mean_absolute_difference_as_percent_of_the_mean_size": 5.5, "mean_absolute_difference_in_changes_between_members_as_percent_of_their_mean_size": 4.3}, "BEEF-vdW against rev-vdW-DF2": {"on_each_member's_sign": {"agree": 10, "disagree": 0, "too_close_to_tell": 1}, "on_each_pair's_order": {"agree": 33, "disagree": 0, "too_close_to_tell": 22}, "mean_difference": 0.17, "mean_absolute_difference_as_percent_of_the_mean_size": 16.9, "mean_absolute_difference_in_changes_between_members_as_percent_of_their_mean_size": 1.8}}}]}